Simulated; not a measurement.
{"series": "Pairs of a vacancy of C with a defect on a site of Si in 4H-SiC, at the charge +1", "what_changes": "the partner", "about": "These values are gathered from the members' own records, and the series may have further members that aren't given here. A pair of members is compared in the methods that have both. The methods disagree on it if two put it in opposite orders, each by more than any stated margin, and it's otherwise too close to tell if one is within that margin. Signs are counted likewise. A percentage is null where the mean size is within the margin. Agreement between methods doesn't show that they're right.", "quantities": [{"quantity": "the relaxation volume with the Fermi level tied to the conduction band's edge, in Å³", "methods_and_checks": ["Plane-wave PAW DFT, from supercells' stresses, with each method on its own lattice. Against measurements, and as a share of their mean size, HSE06 missed the volumes of 12 dopants in Si, Ge, GaAs and diamond by 20% on average, the pressure shifts of 16 levels in Si, Ge, GaAs and InP by 19%, and the traceless dipoles of 6 defects in Si and diamond by 26%, with every clear sign right. Most of those levels' shifts are largely the band's own. No other host was checked, and so no oxide or nitride."], "members": [{"member": "Al on a site of Si", "HSE06": 2.3, "DD-r²SCAN": 2.5, "r²SCAN": 2.6}, {"member": "As on a site of Si", "HSE06": 1.5, "DD-r²SCAN": 1.9, "r²SCAN": 2.2}, {"member": "B on a site of Si", "HSE06": -6.3, "DD-r²SCAN": -5.9, "r²SCAN": -5.9}, {"member": "Ga on a site of Si", "HSE06": 2.4, "DD-r²SCAN": 2.5, "r²SCAN": 2.5}, {"member": "Ge on a site of Si", "HSE06": 1.4, "DD-r²SCAN": 1.6, "r²SCAN": 1.8}, {"member": "Mg on a site of Si", "HSE06": 4.5, "DD-r²SCAN": 4.7, "r²SCAN": 4.6}, {"member": "P on a site of Si", "HSE06": -1.9, "DD-r²SCAN": -1.5, "r²SCAN": -1.3}, {"member": "Sc on a site of Si", "HSE06": 5.4, "DD-r²SCAN": 5.6, "r²SCAN": 5.5}, {"member": "Ti on a site of Si", "HSE06": 1.2, "DD-r²SCAN": 1.5, "r²SCAN": 1.5}, {"member": "a vacancy of Si", "HSE06": 0.8, "DD-r²SCAN": 1.1, "r²SCAN": 0.9}, {"member": "vanadium on a site of Si", "HSE06": 0.7, "DD-r²SCAN": 0.8, "r²SCAN": 0.3, "HSEsol": 0.2}], "agreement": {"margin": 0.7, "all methods": {"on_each_member's_sign": {"agree": 10, "disagree": 0, "too_close_to_tell": 1}, "on_each_pair's_order": {"agree": 42, "disagree": 0, "too_close_to_tell": 13}}, "DD-r²SCAN against HSE06": {"on_each_member's_sign": {"agree": 10, "disagree": 0, "too_close_to_tell": 1}, "on_each_pair's_order": {"agree": 43, "disagree": 0, "too_close_to_tell": 12}, "mean_difference": 0.255, "mean_absolute_difference_as_percent_of_the_mean_size": 9.9, "mean_absolute_difference_in_changes_between_members_as_percent_of_their_mean_size": 3.9}, "r²SCAN against HSE06": {"on_each_member's_sign": {"agree": 10, "disagree": 0, "too_close_to_tell": 1}, "on_each_pair's_order": {"agree": 42, "disagree": 0, "too_close_to_tell": 13}, "mean_difference": 0.245, "mean_absolute_difference_as_percent_of_the_mean_size": 12.3, "mean_absolute_difference_in_changes_between_members_as_percent_of_their_mean_size": 9.9}}}]}